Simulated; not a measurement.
{"film": "amorphous Ga–Zn oxide (Ga:Zn = 2:1)", "defect": "an oxygen vacancy", "series": "Oxygen vacancies in amorphous Ga–Zn oxide (Ga:Zn = 2:1), from site to site", "method": "Plane-wave PAW DFT in our DFT code, at the one k-point (¼, ¼, ¼) and at the film's own fixed lattice. r²SCAN found the structures, with the middle of a smooth cutoff at 330 eV in the searches and then at 540 eV. HSE06, DD-PBE0 and HISS are single points at those structures, at 510 eV. DD-PBE0 has 1/ε∞ = 0.313 of exact exchange, by the film's calculated ε∞, and HISS is a double range-separated hybrid. An even number of electrons was relaxed without spin, and then tested for a lower magnetic state in r²SCAN, but in the hybrids only at saddles with a narrow gap. \"HSE06, relaxed\" is no single point, but has each structure converged again in HSE06. At each charge DFT relaxed starting structures about the site, and for a full shell that stayed there a learned potential proposed more. The lowest form at the site was taken, which needn't be the lowest in the cell. Where hops were searched, it then settled, step by step, into any lower minimum that it reaches with its electrons kept, either over less than 0.2 eV or, if that minimum is no hop away, by a way no higher than its lowest hop. Values are for the settled form unless they say otherwise. A vacancy lies at that O site of the perfect film which is left over when all O are matched to those by the least movement, so it can move while trapped electrons stay on some of the same metals. An ionised one often settles at another site, and its main level then includes that move. Annealing, which wasn't done, would let an ionised one find lower sites and the glass close up further about it, and so raise its levels. A hop moves an O or H by over 1.5 Å to another site, or changes what an H is bonded to. It keeps any trapped electrons at every minimum and saddle on its way, and in r²SCAN has a barrier back of at least 0.15 eV. Its barrier is r²SCAN's highest saddle over the start, with no zero-point energy or correction for images. Where it has several, those within 0.1 eV of that one were tested too, and some lower ones, as where its prefactor is large. Its rate adds the waiting time over any of them that lengthens the wait by a quarter or more in some method. An untested one may still be the slowest. A rate is along that one way, and counts no time in any minimum but the start. A hop's end may fall further. A single hop may be undone, so these aren't the activation energies of diffusion. Climbing-image nudged elastic bands (NEBs) ran towards the likeliest neighbouring minima. A saddle was sought at each hump, and any that converged was relaxed down both sides, until saddles, or NEBs with no hump, joined the two ends, or a few rounds had run. The lowest hops found are given, with each sort of end in turn. Rates are from harmonic transition-state theory with quantum modes and no thermal expansion, times Skodje and Truhlar's tunnelling factor for a parabolic barrier. A prefactor is one saddle's rate divided by exp(−barrier/kT), so it includes the zero-point energy, which the barrier leaves out. Every method's rate has r²SCAN's prefactor, in which any other mode within 15 cm⁻¹ of zero counts as 15. The modes are the whole cell's, at the lower cutoff. Structures and charges are r²SCAN's. In, Ga and Zn count as bonded to O within 2.65, 2.35 and 2.5 Å, and to H within 2.45, 2.2 and 2.25. A bond to O is broken or made if it passes that by 0.15 Å on both sides. Coordinates are in Å from the O, the vacant site, the H or the middle of two H.", "film's_making": "The film is modelled by 8 cubic, periodic and stoichiometric cells of 168 atoms, with no surface and no hydrogen of their own. A learned potential cooled each from a melt, at 10 K/ps from 1,900 to 700 K, at no pressure. r²SCAN relaxed the cells to zero pressure, though a cube keeps a shear stress of about 1 GPa, and aged them: it put a vacancy (neutral, and +2) or a proton at each O, or a hydride beside each metal atom, relaxed, undid that and relaxed again, and kept any form that was over 0.04 eV lower with no O–O or metal–metal bond. A wider search can still find lower ones. A sputtered or ALD film isn't made so, and its structure may differ.", "known_errors": "At 34 sites r²SCAN's search was repeated with twice the effort and another seed. Of their 50 lowest barriers, 37 stayed within 0.05 eV. The rest moved by a median of 24%, and three several-fold, mostly as the defect began in another form. At the full cutoff and with opposite finite differences, 12 hops' r²SCAN prefactors moved by 0.08 of a decade (root mean square; 20%), but the harmonic approximation itself wasn't tested. Converged again in cells eight times as large, in r²SCAN at the lower cutoff, 61 barriers moved by 0.10 eV (root mean square; 12% of their mean), and most where the defect rearranges the film widely. Nine more had saddles whose filled level lay over r²SCAN's conduction edge or within 0.3 eV of it, and at least four of those ionised. Even with their electrons kept at the defect, the nine fell by 25% on average (17% in HSE06 at those structures), and two by over 75%. At the same structures, 31 r²SCAN barriers differed in VASP by 0.05 eV (root mean square; 6%). Against the RPA at the same structures, 36 barriers of defects with H were on average 12% lower in r²SCAN, and 7 to 8% in HSE06 and DD-PBE0, while HISS's scattered by 12%. For 24 of bare vacancies, the root mean square difference was 5% in HSE06 and DD-PBE0, 10% in r²SCAN and 14% in HISS. ", "lab_check": "We found no measured barrier or rate that is known to be this defect's, so these values are unchecked. Models of films' anneals and transistors' drift that were built on like calculations have missed their tests against measurements.", "cell": {"atoms": "Ga48 Zn24 O96", "side_Å": 12.83, "film's_density_g/cm³": 5.08}, "site": "cell 1, site 114 (Ga3), an O that was chosen at random, apart from its cell's others", "charges": [{"charge": "+2", "start": {"vacant_O_site_in_the_perfect_film": {"its_metals_(and_how_many_O_each_has)": "Ga at 1.84 Å (4 O), Ga at 1.86 Å (5 O), Ga at 1.87 Å (4 O)", "Bader_charge_e": -1.32, "electron's_potential_energy_over_the_mean_at_O_eV": -0.38}}, "search": "13 relaxations at neighbouring places, 35 NEBs and 41 saddles", "hops": [{"hop": "the vacancy moves", "saddles_on_the_way": 2, "film's_change": {"furthest_move": "O by 2.93 Å", "move_over_0.5_Å": "8 O, 1 Ga and 1 Zn", "bonds_broken": "4 Ga–O and 4 Zn–O", "bonds_made": "5 Ga–O and 4 Zn–O"}, "saddle": {"its_unstable_mode_moves_most": "Ga", "moving_O's_metals": "Ga at 1.75 Å (3 O), Zn at 1.94 Å (4 O)", "atoms_within_3.5_Å_of_the_moving_O_xyz": "O 0.00 0.00 0.00; Ga 0.61 -1.57 -0.46; Zn -0.64 0.24 1.82; O -1.59 1.82 1.16; O -0.81 -2.77 -0.54; O 2.40 -1.67 -0.62; Ga -2.87 1.02 0.12; Ga -0.89 1.42 -2.70; O -3.05 -0.87 -0.23; Ga 1.89 1.88 1.85; O 0.82 0.94 3.03; Ga 3.25 -0.01 -0.58; O -2.48 1.46 -1.65; O 2.61 1.15 -1.81; O 1.36 3.05 0.61; O 3.19 0.73 1.09; Ga -2.34 -2.15 -1.37; Zn 1.69 2.75 -1.30", "imaginary_wavenumber_cm⁻¹": 76}, "end": {"metals_about_the_emptied_site": "Ga2Zn"}, "end_over_the_start_eV": {"r²SCAN": -2.65, "HSE06": -2.67, "DD-PBE0": -2.66, "HISS": -2.7, "HSE06, relaxed": -2.66}, "barrier_eV": {"r²SCAN": 0.58, "HSE06": 0.66, "DD-PBE0": 0.76, "HISS": 0.84, "HSE06, relaxed": 0.66}, "barrier's_range_across_methods": {"eV": 0.26, "percent_of_their_mean": 37}, "zero-point_change_eV": -0.1, "other_saddles_that_slow_it": [{"over_r²SCAN's_highest_eV": {"r²SCAN": -0.2, "HSE06": -0.24, "DD-PBE0": -0.31, "HISS": -0.35}, "imaginary_wavenumber_cm⁻¹": 117, "zero-point_change_eV": -0.05, "prefactor_THz": {"100 °C": 110.0, "250 °C": 94.0, "400 °C": 89.0}}], "rates": {"100 °C": {"prefactor_THz": 1500.0, "log10_of_the_rate_per_second": {"r²SCAN": 7.3, "HSE06": 6.3, "DD-PBE0": 5.0, "HISS": 3.8, "HSE06, relaxed": 6.3}, "range_in_decades": 3.5}, "250 °C": {"prefactor_THz": 1100.0, "log10_of_the_rate_per_second": {"r²SCAN": 9.4, "HSE06": 8.7, "DD-PBE0": 7.7, "HISS": 6.9, "HSE06, relaxed": 8.7}, "range_in_decades": 2.4}, "400 °C": {"prefactor_THz": 950.0, "log10_of_the_rate_per_second": {"r²SCAN": 10.5, "HSE06": 10.0, "DD-PBE0": 9.3, "HISS": 8.7, "HSE06, relaxed": 10.0}, "range_in_decades": 1.8}}, "notes": ["Its rates count the other saddle given too, while the barrier and the prefactor beside them are those of r²SCAN's highest alone. A height over it is from single points at both saddles, as the search left them, with spin tested only at a narrow gap. Relaxed HSE06 takes HSE06's."]}, {"hop": "the vacancy moves", "saddles_on_the_way": 4, "at_the_highest": "a rearrangement on the way", "film's_change": {"furthest_move": "O by 2.36 Å", "move_over_0.5_Å": "6 O, 4 Ga and 2 Zn", "bonds_broken": "6 Ga–O and 2 Zn–O", "bonds_made": "5 Ga–O and 4 Zn–O"}, "saddle": {"its_unstable_mode_moves_most": "O", "moving_O's_metals": "Ga at 1.85 Å (4 O), Ga at 1.90 Å (4 O)", "atoms_within_3.5_Å_of_the_moving_O_xyz": "O 0.00 0.00 0.00; Ga -1.33 1.20 0.47; Ga 1.83 0.42 -0.30; Ga -1.14 0.21 -2.32; O -2.33 0.87 -1.09; O 2.20 0.90 1.44; Ga 0.31 -1.30 2.64; O -0.50 2.69 1.16; O -0.92 -1.64 -2.34; O 0.82 -2.99 0.09; O 2.88 -0.93 -1.06; Zn -0.81 -3.00 -0.88; O 2.28 1.87 -1.31; O -0.31 1.76 -2.92; Zn 1.33 2.54 1.93", "imaginary_wavenumber_cm⁻¹": 152}, "end": {"metals_about_the_emptied_site": "Ga3"}, "end_over_the_start_eV": {"r²SCAN": -1.62, "HSE06": -1.61, "DD-PBE0": -1.57, "HISS": -1.54, "HSE06, relaxed": -1.6}, "barrier_eV": {"r²SCAN": 0.89, "HSE06": 0.98, "DD-PBE0": 1.07, "HISS": 1.15, "HSE06, relaxed": 0.97}, "barrier's_range_across_methods": {"eV": 0.26, "percent_of_their_mean": 26}, "zero-point_change_eV": -0.12, "rates": {"100 °C": {"prefactor_THz": 13000.0, "log10_of_the_rate_per_second": {"r²SCAN": 4.1, "HSE06": 2.9, "DD-PBE0": 1.6, "HISS": 0.6, "HSE06, relaxed": 3.0}, "range_in_decades": 3.5}, "250 °C": {"prefactor_THz": 8700.0, "log10_of_the_rate_per_second": {"r²SCAN": 7.4, "HSE06": 6.5, "DD-PBE0": 5.6, "HISS": 4.8, "HSE06, relaxed": 6.6}, "range_in_decades": 2.5}, "400 °C": {"prefactor_THz": 7400.0, "log10_of_the_rate_per_second": {"r²SCAN": 9.2, "HSE06": 8.6, "DD-PBE0": 7.8, "HISS": 7.2, "HSE06, relaxed": 8.6}, "range_in_decades": 1.9}}, "notes": ["Its prefactor is unusually large, as the modes are much softer at the saddle. The harmonic rate may be too high, or another of its saddles may limit it."]}, {"hop": "the vacancy moves", "saddles_on_the_way": 3, "film's_change": {"furthest_move": "O by 2.25 Å", "move_over_0.5_Å": "5 O and 1 Ga", "bonds_broken": "5 Ga–O and 1 Zn–O", "bonds_made": "5 Ga–O and 2 Zn–O"}, "saddle": {"its_unstable_mode_moves_most": "O", "moving_O's_metals": "Ga at 1.75 Å (4 O), Ga at 1.77 Å (4 O)", "atoms_within_3.5_Å_of_the_moving_O_xyz": "O 0.00 0.00 0.00; Ga 1.48 0.93 0.10; Ga -1.56 -0.67 -0.52; O -1.03 -2.37 0.35; Ga 0.00 -2.06 1.75; O 1.25 1.77 1.67; O -2.63 0.40 0.62; O 3.04 -0.03 0.13; O -1.80 -1.19 -2.25; O 1.57 -1.40 -2.34; O 1.70 -1.87 2.14; Zn -0.17 1.60 2.93; O 0.92 1.86 -2.74; Ga -0.54 2.80 -1.93", "imaginary_wavenumber_cm⁻¹": 144}, "end": {"metals_about_the_emptied_site": "Ga3"}, "end_over_the_start_eV": {"r²SCAN": -0.31, "HSE06": -0.24, "DD-PBE0": -0.2, "HISS": -0.23, "HSE06, relaxed": -0.24}, "barrier_eV": {"r²SCAN": 0.99, "HSE06": 1.07, "DD-PBE0": 1.12, "HISS": 1.12, "HSE06, relaxed": 1.08}, "barrier's_range_across_methods": {"eV": 0.13, "percent_of_their_mean": 12}, "zero-point_change_eV": -0.07, "other_saddles_that_slow_it": [{"over_r²SCAN's_highest_eV": {"r²SCAN": -0.09, "HSE06": -0.14, "DD-PBE0": -0.15, "HISS": -0.12}, "imaginary_wavenumber_cm⁻¹": 62, "zero-point_change_eV": -0.06, "prefactor_THz": {"100 °C": 290.0, "250 °C": 260.0, "400 °C": 250.0}}], "rates": {"100 °C": {"prefactor_THz": 1200.0, "log10_of_the_rate_per_second": {"r²SCAN": 1.6, "HSE06": 0.6, "DD-PBE0": -0.1, "HISS": -0.1, "HSE06, relaxed": 0.5}, "range_in_decades": 1.7}, "250 °C": {"prefactor_THz": 1100.0, "log10_of_the_rate_per_second": {"r²SCAN": 5.3, "HSE06": 4.6, "DD-PBE0": 4.2, "HISS": 4.1, "HSE06, relaxed": 4.6}, "range_in_decades": 1.2}, "400 °C": {"prefactor_THz": 1000.0, "log10_of_the_rate_per_second": {"r²SCAN": 7.3, "HSE06": 6.8, "DD-PBE0": 6.5, "HISS": 6.4, "HSE06, relaxed": 6.8}, "range_in_decades": 0.9}}, "notes": ["Its prefactor is unusually large, as the modes are much softer at the saddle. The harmonic rate may be too high.", "Its rates count the other saddle given too, while the barrier and the prefactor beside them are those of r²SCAN's highest alone. A height over it is from single points at both saddles, as the search left them, with spin tested only at a narrow gap. Relaxed HSE06 takes HSE06's."]}]}, {"charge": "0", "start": {"vacant_O_site_in_the_perfect_film": {"its_metals_(and_how_many_O_each_has)": "Ga at 1.84 Å (4 O), Ga at 1.86 Å (5 O), Ga at 1.87 Å (4 O)", "Bader_charge_e": -1.32, "electron's_potential_energy_over_the_mean_at_O_eV": -0.38}, "trapped_electrons": {"of_the_highest_filled_level": "Ga with 3 O has 19% (and gains 0.72 e), Ga with 4 O has 14% (and gains 0.50 e)", "closest_of_those_metals": "Ga–Ga at 2.61 Å, against 3.39 in the perfect film"}}, "search": "14 relaxations at neighbouring places, 20 NEBs and 22 saddles", "hops": [{"hop": "the vacancy moves", "saddles_on_the_way": 3, "film's_change": {"furthest_move": "O by 2.81 Å", "move_over_0.5_Å": "1 O and 1 Ga", "bonds_broken": "2 Ga–O and 1 Zn–O", "bonds_made": "2 Ga–O"}, "saddle": {"its_unstable_mode_moves_most": "O", "moving_O's_metals": "Ga at 1.81 Å (4 O), Ga at 2.21 Å (5 O), Ga at 2.27 Å (4 O), Zn at 2.30 Å (4 O)", "atoms_within_3.5_Å_of_the_moving_O_xyz": "O 0.00 0.00 0.00; Ga 0.95 -1.44 0.54; Ga -0.51 0.97 -1.91; Ga -1.40 -1.38 -1.13; Zn -0.31 0.23 2.27; O -0.46 -2.61 0.07; O -1.26 1.78 1.65; Ga -2.59 1.02 0.61; O -2.73 -0.83 0.17; O -2.20 1.60 -1.09; O 2.66 -1.57 -0.08; O 0.19 2.70 -1.58; O 1.09 0.42 -3.12", "imaginary_wavenumber_cm⁻¹": 351}, "end": {"trapped_electrons": {"of_the_highest_filled_level": "Ga with 3 O has 27% (and gains 0.81 e), Zn with 3 O has 21% (and gains 0.39 e)", "closest_of_those_metals": "Ga–Zn at 2.37 Å, against 3.19 in the perfect film"}, "metals_about_the_emptied_site": "Ga2Zn"}, "end_over_the_start_eV": {"r²SCAN": -1.48, "HSE06": -1.5, "DD-PBE0": -1.54, "HISS": -1.62, "HSE06, relaxed": -1.5}, "barrier_eV": {"r²SCAN": 1.75, "HSE06": 1.93, "DD-PBE0": 2.11, "HISS": 2.37, "HSE06, relaxed": 1.93}, "barrier's_range_across_methods": {"eV": 0.62, "percent_of_their_mean": 31}, "zero-point_change_eV": -0.07, "rates": {"100 °C": {"prefactor_THz": 240.0, "log10_of_the_rate_per_second": {"r²SCAN": -9.2, "HSE06": -11.7, "DD-PBE0": -14.1, "HISS": -17.6, "HSE06, relaxed": -11.7}, "range_in_decades": 8.4}, "250 °C": {"prefactor_THz": 180.0, "log10_of_the_rate_per_second": {"r²SCAN": -2.6, "HSE06": -4.3, "DD-PBE0": -6.0, "HISS": -8.5, "HSE06, relaxed": -4.4}, "range_in_decades": 6.0}, "400 °C": {"prefactor_THz": 160.0, "log10_of_the_rate_per_second": {"r²SCAN": 1.1, "HSE06": -0.2, "DD-PBE0": -1.6, "HISS": -3.5, "HSE06, relaxed": -0.3}, "range_in_decades": 4.6}}, "notes": ["At the saddle, in HISS, two electrons are unpaired, though the structure was found without spin."]}]}], "note_on_the_runs": "A run of rough relaxations has up to four, with the time of all and the steps of the longest.", "run_times": ["rough r²SCAN relaxations of a search, in our DFT code, 8 runs (167 atoms): 234 to 1,282 s each on 4 vCPUs (AMD EPYC, Intel Xeon).", "rough r²SCAN bands, with their saddles and descents, in our DFT code, 24 runs (167 atoms): 344 to 2,790 s each on 8 vCPUs (AMD EPYC, Intel Xeon).", "rough r²SCAN bands, with their saddles and descents, in our DFT code, 31 runs (167 atoms): 237 to 4,725 s each on 4 vCPUs (AMD EPYC, Intel Xeon).", "r²SCAN saddle search and single point, in our DFT code, 4 runs (167 atoms): 218 to 846 s each on 8 vCPUs (AMD EPYC, Intel Xeon).", "single points in HSE06, DD-PBE0, HISS, with the search for lower states, in our DFT code, 8 runs (167 atoms): 40 to 251 s each on one H100.", "HSE06 saddle search and single point, in our DFT code, 4 runs (167 atoms): 28 to 32 s each on one H100.", "r²SCAN relaxation and single point, in our DFT code, 4 runs (167 atoms): 188 to 343 s each on 8 vCPUs (AMD EPYC, Intel Xeon).", "HSE06 relaxation and single point, in our DFT code, 4 runs (167 atoms): 23 to 26 s each on one H100.", "the whole cell's rough r²SCAN force constants, by finite differences, in our DFT code, 8 runs (167 atoms): 158 to 237 s each on one H100.", "single points in r²SCAN, HSE06, DD-PBE0, HISS, with the search for lower states, in our DFT code, 4 runs (167 atoms): 38 to 46 s each on one H100."]}